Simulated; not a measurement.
{"series": "The 180° wall on (10-10), the zigzag inversion boundary IDB*, in AlN, with Sc in place of Al paired with a vacancy of N, with a charge of +1, at (0.333, 0.667, 0) and (−0.333, 0.333, 0) of the non-polar parent's cell", "what_changes": "the cell's width", "about": "These values are gathered from the members' own records, and the series may have further members that aren't given here. A pair of members is compared in the methods that have both. The methods disagree on it if two put it in opposite orders, each by more than any stated margin, and it's otherwise too close to tell if one is within that margin. Signs are counted likewise. A percentage is null where the mean size is within the margin. Agreement between methods doesn't show that they're right.", "quantities": [{"quantity": "the defect's binding energy to the wall, in eV", "methods_and_checks": ["Plane-wave PAW DFT at 0 K in the DFT code. The structures are r²SCAN+rVV10's, and the other methods are single points on those, scaled to their own lattices. No measured binding energy was found. In cells of 1.5 to 2.25 times the area, those of 54 cases in wurtzites changed on average by 7% of their mean size (one more took another form), three in PbTiO₃ by 27% and nine in HfO₂ by 23%."], "members": [{"member": "one defect to 93 Å²", "r²SCAN+rVV10": 0.313, "r²SCAN": 0.302, "PBEsol": 0.3, "LDA": 0.312, "HSE06": 0.311}, {"member": "one defect to 185 Å²", "r²SCAN+rVV10": 0.344, "r²SCAN": 0.333, "PBEsol": 0.329, "LDA": 0.341, "HSE06": 0.347}], "agreement": {"margin": 0.02, "all methods": {"on_each_member's_sign": {"agree": 2, "disagree": 0}, "on_each_pair's_order": {"agree": 1, "disagree": 0}}, "r²SCAN against r²SCAN+rVV10": {"on_each_member's_sign": {"agree": 2, "disagree": 0}, "on_each_pair's_order": {"agree": 1, "disagree": 0}, "mean_difference": -0.011, "mean_absolute_difference_as_percent_of_the_mean_size": 3.3, "mean_absolute_difference_in_changes_between_members_as_percent_of_their_mean_size": 0.0}, "PBEsol against r²SCAN+rVV10": {"on_each_member's_sign": {"agree": 2, "disagree": 0}, "on_each_pair's_order": {"agree": 1, "disagree": 0}, "mean_difference": -0.014, "mean_absolute_difference_as_percent_of_the_mean_size": 4.3, "mean_absolute_difference_in_changes_between_members_as_percent_of_their_mean_size": 6.5}, "LDA against r²SCAN+rVV10": {"on_each_member's_sign": {"agree": 2, "disagree": 0}, "on_each_pair's_order": {"agree": 1, "disagree": 0}, "mean_difference": -0.002, "mean_absolute_difference_as_percent_of_the_mean_size": 0.6, "mean_absolute_difference_in_changes_between_members_as_percent_of_their_mean_size": 6.5}, "HSE06 against r²SCAN+rVV10": {"on_each_member's_sign": {"agree": 2, "disagree": 0}, "on_each_pair's_order": {"agree": 1, "disagree": 0}, "mean_difference": 0.0005, "mean_absolute_difference_as_percent_of_the_mean_size": 0.8, "mean_absolute_difference_in_changes_between_members_as_percent_of_their_mean_size": 16.1}}}, {"quantity": "the highest climb to pass the defect, in the harder direction, less the clean wall's barrier, in eV", "methods_and_checks": ["Plane-wave PAW DFT at 0 K in the DFT code. The structures are r²SCAN+rVV10's, and the other methods are single points on those, scaled to their own lattices. These barriers are for a periodic cell, and none has been checked against a measurement. In AlN eight defects' effects on one changed by 100% of their mean size, on average, in a cell of twice the area. The wall was held flat, so that all the rows of atoms in one plane reverse together. A wall that moves row by row meets lower barriers."], "members": [{"member": "one defect to 93 Å²", "r²SCAN+rVV10": 0.351, "r²SCAN": 0.34, "PBEsol": 0.332, "LDA": 0.345, "HSE06": 0.344}, {"member": "one defect to 185 Å²", "note": "Band 1 didn't fully converge, and the largest force at its top is 0.01 eV/Å.", "r²SCAN+rVV10": 0.35, "r²SCAN": 0.337, "PBEsol": 0.335, "LDA": 0.349, "HSE06": 0.35}], "agreement": {"margin": 0.02, "all methods": {"on_each_member's_sign": {"agree": 2, "disagree": 0}, "on_each_pair's_order": {"agree": 0, "disagree": 0, "too_close_to_tell": 1}}, "r²SCAN against r²SCAN+rVV10": {"on_each_member's_sign": {"agree": 2, "disagree": 0}, "on_each_pair's_order": {"agree": 0, "disagree": 0, "too_close_to_tell": 1}, "mean_difference": -0.012, "mean_absolute_difference_as_percent_of_the_mean_size": 3.4, "mean_absolute_difference_in_changes_between_members_as_percent_of_their_mean_size": null}, "PBEsol against r²SCAN+rVV10": {"on_each_member's_sign": {"agree": 2, "disagree": 0}, "on_each_pair's_order": {"agree": 0, "disagree": 0, "too_close_to_tell": 1}, "mean_difference": -0.017, "mean_absolute_difference_as_percent_of_the_mean_size": 4.9, "mean_absolute_difference_in_changes_between_members_as_percent_of_their_mean_size": null}, "LDA against r²SCAN+rVV10": {"on_each_member's_sign": {"agree": 2, "disagree": 0}, "on_each_pair's_order": {"agree": 0, "disagree": 0, "too_close_to_tell": 1}, "mean_difference": -0.0035, "mean_absolute_difference_as_percent_of_the_mean_size": 1.0, "mean_absolute_difference_in_changes_between_members_as_percent_of_their_mean_size": null}, "HSE06 against r²SCAN+rVV10": {"on_each_member's_sign": {"agree": 2, "disagree": 0}, "on_each_pair's_order": {"agree": 0, "disagree": 0, "too_close_to_tell": 1}, "mean_difference": -0.0035, "mean_absolute_difference_as_percent_of_the_mean_size": 1.0, "mean_absolute_difference_in_changes_between_members_as_percent_of_their_mean_size": null}}}]}